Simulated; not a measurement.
{"formula": "FrHI4", "space_group": "P-1", "property": "orbital make-up of the electronic states", "method": {"name": "r²SCAN+rVV10, with Löwdin's projections of the states", "program": "our DFT code", "known_error": "In our tests on 61 crystals, our DFT code and VASP agreed within 0.05 eV on a centre and 1 point on a share nine times in ten, but another choice of orbitals often changes a share by 10 to 60% of itself, and typically moves a centre by 0.1 eV, or by 0.3 for an early metal's d and 0.7 for a metal's p."}, "notes": ["Our DFT code projects the states on free atoms' orbitals, made orthogonal by Löwdin's method, and our own script averages over energy, so counts and shares are approximate.", "A shell's centre is the mean energy of the middle 80% of its filled states, over all its element's atoms, and its marks are the means around their 10% and 90% points. Its count includes its share of the bonds, so a formally empty shell has one too.", "Energies are from the valence-band top, and states are counted down to −12 eV, or −17 for I 5p. A shell may have gaps between its marks, so its centre is a mean and needn't be a level. Weight in a distant band can pull a mark far out, and the centre too.", "The shares of the highest filled and the lowest empty state are means over any states that are degenerate with them. Those within 0.3 eV can differ, since a flatter band nearby can outweigh that state.", "The rest of the states lies in shells that aren't named, such as most elements' outer s, or in no orbital, as between the atoms. Most metals' empty p shells aren't projected on, so their neighbours' counts and shares take in part of that weight.", "These states are calculated without spin–orbit coupling, which would split I 5p.", "The remaining notes are on the crystal's structure and ground state.", "Nearly all the compounds of Fr from which the hull is built are copies of like elements' compounds, so a missing competing phase is likelier than usual.", "The gap of a halide in r²SCAN+rVV10 is typically 25 to 35% too narrow, by our tests.", "With spin–orbit coupling a gap in r²SCAN+rVV10 is usually too narrow, so it needn't be nearer the real one than the gap without."], "caution": "The crystal's structure or ground state is in some doubt; see the notes after the results.", "structure": {"cell": {"a": 7.774, "b": 8.004, "c": 9.114, "alpha": 114.19, "beta": 106.08, "gamma": 90.77}, "sites": [["Fr", "2i", 0.2523, 0.2085, 0.4003], ["H", "2i", 0.2839, 0.2292, 0.9032], ["I", "2i", 0.0919, 0.239, 0.9553], ["I", "2i", 0.3175, 0.7315, 0.8037], ["I", "2i", 0.1963, 0.723, 0.4674], ["I", "2i", 0.4392, 0.753, 0.1489]], "relaxed_in": "r²SCAN+rVV10", "starting_structure": "a guess, made by putting other elements into another crystal's structure, with its cell estimated from like compounds, by learned potentials and a fit to DFT's volumes"}, "values": {"filled_shells": {"H 1s": {"electrons_per_atom": 0.7, "centre_eV": -4.57, "lower_mark_eV": -4.8, "upper_mark_eV": -3.8}, "I 5p": {"electrons_per_atom": 5.2, "centre_eV": -1.44, "lower_mark_eV": -4.0, "upper_mark_eV": -0.2}}, "shares_within_0.3_eV_of_the_valence_band_top_percent": {"I 5p": 99, "the rest": 1}, "shares_within_0.3_eV_of_the_conduction_band_bottom_percent": {"I 5p": 93, "the rest": 7}, "shares_of_the_highest_filled_state_percent": {"I 5p": 99, "the rest": 1}, "shares_of_the_lowest_empty_state_percent": {"I 5p": 95, "the rest": 5}}, "ground_state": {"method": "r²SCAN+rVV10", "program": "our DFT code", "energy_above_hull_meV_per_atom": 17, "magnetic_order": "none"}, "notes_on_the_results": {"notes": ["The remaining notes are on the crystal's structure and ground state.", "The crystal's relaxation moved far from the starting structure."]}, "run_times": {"this_property": ["Our DFT code, r²SCAN+rVV10 single point with density of states (12 atoms, 4×4×4 k-mesh, 448-point k-mesh for the density of states): 1.9 min on 16 vCPUs (Intel Xeon)."]}}